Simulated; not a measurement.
{"series": "Core-level shifts of F in SiGe, ordered as zinc blende (the real alloy is random)", "what_changes": "its site, its partner and the charge", "about": "These values are gathered from the members' own records, and the series may have further members that aren't given here. A pair of members is compared in the methods that have both. The methods disagree on it if two put it in opposite orders, each by more than any stated margin, and it's otherwise too close to tell if one is within that margin. Signs are counted likewise. A percentage is null where the mean size is within the margin. Agreement between methods doesn't show that they're right.", "quantities": [{"quantity": "its F 1s shift, against the line of F_i(-1) in the same crystal, in eV", "methods_and_checks": ["Each is a ΔSCF shift in VASP, with a whole core hole, on r²SCAN's structure in a cell of 216 sites, and is positive for a higher binding energy. A small v is a vacancy. This method missed its lab check: r²SCAN's shifts of hosts' atoms were a mean 56% off those measured for the same bonds at surfaces, at interfaces and in films, mostly too large at charged defects and too small at neutral ones, and its shifts of guests were 89% off. That of Si–H in silicon had the wrong sign, and no metal's line was checked. With one k-point, atoms that should be alike beside a deep defect in silicon can differ in their places and shifts, and the most shifted of them is the one given. This host's narrow gap probably gives it the same error."], "members": [{"member": "F_i(+1)", "note": "The F has 1 Si at 1.69 Å and 1 Ge at 1.97 Å. In the search for starts, the same atoms had a lower state as another defect, so this one is metastable.", "r²SCAN": 3.43, "HSE06": 3.54, "PBEsol": 3.15}, {"member": "F_i–H_i(0)", "note": "The F has 1 Si at 1.71 Å.", "r²SCAN": 1.38, "HSE06": 1.41, "PBEsol": 1.3}, {"member": "F_i–O_i(+1)", "note": "The F has 1 Si at 1.67 Å and 1 Ge at 2.11 Å.", "r²SCAN": 3.19, "HSE06": 3.27, "PBEsol": 2.93}, {"member": "F_i–O_i(-1)", "note": "The F has 1 Si at 1.78 Å.", "r²SCAN": 0.4, "HSE06": 0.41, "PBEsol": 0.34}, {"member": "P_Ge–F_i(0)", "note": "The F has 1 Si at 1.77 Å.", "r²SCAN": 0.79, "HSE06": 0.81, "PBEsol": 0.74}, {"member": "P_Si–F_i(0)", "note": "The F has 1 Si at 1.84 Å.", "r²SCAN": 0.33, "HSE06": 0.32, "PBEsol": 0.3}, {"member": "Sb_Si–F_i(0)", "note": "The F has 1 Si at 1.85 Å.", "r²SCAN": 0.37, "HSE06": 0.36, "PBEsol": 0.33}, {"member": "Sn_Ge–F_i(+1)", "note": "The F has 1 Si at 1.68 Å and 1 Sn at 2.13 Å.", "r²SCAN": 3.33, "HSE06": 3.41, "PBEsol": 3.04}, {"member": "Sn_Ge–F_i(-1)", "note": "The F has 1 Si at 1.80 Å.", "r²SCAN": 0.23, "HSE06": 0.23, "PBEsol": 0.22}], "agreement": {"margin": 0.1, "all methods": {"on_each_member's_sign": {"agree": 9, "disagree": 0}, "on_each_pair's_order": {"agree": 31, "disagree": 0, "too_close_to_tell": 5}}, "HSE06 against r²SCAN": {"on_each_member's_sign": {"agree": 9, "disagree": 0}, "on_each_pair's_order": {"agree": 31, "disagree": 0, "too_close_to_tell": 5}, "mean_difference": 0.0344, "mean_absolute_difference_as_percent_of_the_mean_size": 2.6, "mean_absolute_difference_in_changes_between_members_as_percent_of_their_mean_size": 3.3}, "PBEsol against r²SCAN": {"on_each_member's_sign": {"agree": 9, "disagree": 0}, "on_each_pair's_order": {"agree": 31, "disagree": 0, "too_close_to_tell": 5}, "mean_difference": -0.122, "mean_absolute_difference_as_percent_of_the_mean_size": 8.2, "mean_absolute_difference_in_changes_between_members_as_percent_of_their_mean_size": 8.2}}}]}